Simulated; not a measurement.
{"reaction": "RhCl(CO)2 + (CH3)2NNH2 → Rh(CH3N(CH3)NH)(CO)2 + HCl", "what": "Protolysis in the gas: the CH3N(CH3)NH of (CH3)2NNH2 takes the place of Cl on Rh, and that leaves with its H.", "about": "One reaction of two uncharged molecules in the gas. The first is a precursor for atomic layer or chemical vapour deposition, a fragment of one or the product of its earlier exchanges, and the other a co-reactant, etchant, by-product or radical that it may meet. Such reactions run where doses overlap, and are only analogues of those on a surface. The reaction was listed by rule, so the same pair may react faster in another way, and its molecules may never have been made. Each is taken as a monomer, though some, such as BH3 and many of Al's, dimerise. Formulas show which atoms are joined, and no multiple bonds.", "method": {"program": "PySCF 2.15.1, in Gaussian basis sets with density fitting. Elements beyond Kr have scalar-relativistic core potentials, and lighter ones no relativity.", "search": "The learned potential OrbMol-v2 searched each molecule's shapes, conformers and spins. It sought the path from random guesses with the bonds half made, and by drawing the free molecules together, and followed each saddle down on both sides. Isomers of one complex are taken to interconvert freely.", "structures": "The lowest few forms of each molecule and the lowest path's saddles were relaxed in ωB97X-D3(BJ), in def2-TZVP with def2-SVP on C and H. So were that path's intermediates, and the reactants' complex and the deepest one where the potential binds them by over 34 kJ/mol, in one whole spin. That functional also gave the harmonic vibrations (by finite differences), the dipoles, the Mayer bond orders and the Hirshfeld charges, whose free atoms are spherical, spin-restricted Hartree–Fock ones.", "energies": "Single points on those structures in def2-TZVPD, with no counterpoise correction. ωB97M-V is the main method, and each molecule has the spin that is lowest in it. Open shells are unrestricted, and so is a singlet saddle, pair's complex or molecule with a partly filled d shell, where ωB97X-D3(BJ) finds that lower. Those states were tested for stability only in that functional, from which the others start. The d⁰ molecules of Cr, Ru and Os were tested too, unless a doubt says otherwise, but are taken as open shells only where all four functionals prefer that by 8 kJ/mol or more, since exact exchange favours it. Other singlet molecules are restricted and untested. r²SCAN has no exact exchange, and usually puts barriers too low. Spin–orbit coupling is left out, but for the levels of free O, OH and halogen atoms, which are from separate first-order PBE0 runs in our DFT code.", "CCSD(T)": "On restricted Hartree–Fock orbitals with a frozen core, in def2-TZVPP, plus MP2's change on going to def2-QZVPP. It isn't extrapolated to a complete basis. Transition metals' outer s and p shells, and the d shells of Ga to Br and In to I, are correlated in these valence bases with no counterpoise correction, which overbinds their saddles and complexes (by up to 26 kJ/mol, or 39%, in a few tests in MP2).", "thermal_terms": "Ideal gases at 1 bar, of rigid rotors with unscaled harmonic vibrations, each in one conformer. The entropy of modes under about 100 cm⁻¹ is damped by Grimme's formula. All the methods share these terms.", "rates": "Transition-state theory from the free reactants over each saddle, with Eckart's tunnelling. That is in series with their meeting, as hard spheres 5 Å across, and with the products' parting, by detailed balance with such a meeting (or for a single product, with its falling apart at kT/h). They're forward rates, in the limit of high pressure, with any complex in a steady state. An error of 10 kJ/mol changes one eightfold at 300 °C. The shared entropies' error can be tenfold too, and isn't in the spread."}, "known_errors": ["Against measurements on small molecules, ωB97M-V missed three of our five marks. Its reaction enthalpies are off by 7 kJ/mol on average (8%) in 27 cases with no transition metal, which passed, and by 20 (24%) in 14 with one, which missed. Its 16 rates of abstraction are off threefold on average, which passed. Its 12 other rates are off twentyfold, and their changes between like cases by 106%, which missed. The worst are its only two of transition metals: Ti(NMe2)4 with NH3 is ten million times too slow, for no known reason, and Fe(CO)4 with H2, which changes spin, 20,000 times too fast. Its 20 activation energies are off by 7 kJ/mol (42%), which missed. In that order CCSD(T), which lacks that Ti case, is off by 6%, 16%, elevenfold, eightfold and 21%. Four more cases have no calculated rate. Nearly all the rates are of silanes and germanes, and none is of Mo, W, Ru, Rh or Ir, nor of an exchange between centres, a silylation, an addition to an oxo or a transfer of O.", "In 47 random cases with a rate, most of them small, a separate search from other random starts gave one over ten times higher in 1 (2%), by 300,000 times, and over ten times lower in 2.", "DFT refines only the potential's lowest saddle for a stage, unless that fails. "], "molecules": {"RhCl(CO)2": {"spin": "singlet", "reacting_bonds": ["Rh–Cl 2.24 Å, order 0.84"], "charges_e": ["Rh +0.27"], "dipole_D": 3.4, "symmetry_number": 1}, "(CH3)2NNH2": {"spin": "singlet", "reacting_bonds": ["H–N 1.01 Å, order 0.99"], "dipole_D": 1.7, "symmetry_number": 1}, "Rh(CH3N(CH3)NH)(CO)2": {"spin": "singlet", "reacting_bonds": ["Rh–N 2.02 Å, order 0.68; summed over that group's 2 donor atoms, 1.08"], "charges_e": ["Rh +0.14"], "dipole_D": 4.3, "symmetry_number": 1}, "HCl": {"spin": "singlet", "reacting_bonds": ["H–Cl 1.28 Å, order 0.99"], "dipole_D": 1.26, "symmetry_number": 1}}, "reaction_enthalpy_at_298_K_kJ_mol": {"ωB97M-V": -12.0, "PW6B95-D3(BJ)": -13.7, "PBE0-D3(BJ)": -15.2, "r²SCAN-D4": -28.4, "CCSD(T)": -34.9, "range": "22.9 kJ/mol, 110% of their mean size", "signs": "agree"}, "of_which_zero_point_kJ_mol": -10.0, "reaction_entropy_at_298_K_J_mol_K": -42.7, "ωB97M-V_reaction_free_energy_at_1_bar_kJ_mol": {"100 °C": 4.2, "200 °C": 8.8, "300 °C": 13.3, "400 °C": 17.7}, "paths": [{"whole_spin": "singlet", "tries": 216, "path": "The lowest found. A lower one may exist.", "stages": [{"saddle_between": "the reactants' complex and the products' complex, by descents on the potential, whose saddle is like this one", "imaginary_mode_cm-1": "43i", "enthalpy_over_the_free_reactants_at_298_K_kJ_mol": {"ωB97M-V": -48.6, "PW6B95-D3(BJ)": -45.0, "PBE0-D3(BJ)": -54.6, "r²SCAN-D4": -60.3, "CCSD(T)": -58.5, "range": "15.3 kJ/mol, 29% of their mean size", "signs": "agree"}, "of_which_zero_point_kJ_mol": 2.8, "entropy_at_298_K_J_mol_K": -201.4, "parting": ["Rh–Cl 3.51 Å, order 0.10", "H–N 1.11 Å, order 0.67"], "forming": ["Rh–N 2.05 Å, order 0.47; summed over that group's 2 donor atoms, 0.84", "H–Cl 1.79 Å, order 0.41"], "charge_on_the_first_reactants_atoms_e": -0.35, "structure_Å": "Rh 0.00 0.00 0.00; C -0.49 -1.79 -0.21; O -0.78 -2.89 -0.31; C 0.63 0.10 -1.77; O 1.01 0.19 -2.84; Cl -1.89 2.92 -0.49; C 0.56 0.37 2.97; H 1.55 0.14 2.55; H 0.15 -0.53 3.44; H 0.64 1.17 3.72; N -0.35 0.78 1.89; C -1.71 1.11 2.36; H -2.29 1.49 1.51; H -1.65 1.87 3.15; H -2.15 0.18 2.76; N 0.22 1.76 1.03; H 1.06 2.19 1.40; H -0.54 2.42 0.57"}], "lowest_complexes_found": [{"what": "the reactants' complex", "enthalpy_over_the_free_reactants_at_298_K_kJ_mol": {"ωB97M-V": -161.5, "PW6B95-D3(BJ)": -151.4, "PBE0-D3(BJ)": -155.4, "r²SCAN-D4": -161.1, "range": "10.1 kJ/mol, 6% of their mean size", "signs": "agree"}, "entropy_at_298_K_J_mol_K": -194.7, "parting": ["Rh–Cl 2.34 Å, order 0.67", "H–N 1.02 Å, order 0.96"], "forming": ["Rh–N 2.18 Å, order 0.33; summed over that group's 2 donor atoms, 0.35", "H–Cl 2.34 Å, order 0.08"], "charge_on_the_first_reactants_atoms_e": -0.18}]}], "rates": {"°C": [100, 200, 300, 400], "log10_rate_constant_cm3_per_molecule_and_s": {"ωB97M-V": [-10.5, -11.5, -12.4, -12.9], "PW6B95-D3(BJ)": [-10.8, -11.9, -12.7, -13.2], "PBE0-D3(BJ)": [-10.0, -10.9, -11.8, -12.4], "r²SCAN-D4": [-9.5, -10.3, -11.3, -12.0], "CCSD(T)": [-9.6, -10.5, -11.5, -12.1], "range": [1.3, 1.6, 1.4, 1.2]}, "ωB97M-V_log10_chance_per_collision": [-1.0, -2.1, -3.0, -3.6], "ωB97M-V_limited_at_300_°C_by": "a saddle", "ωB97M-V_tunnelling_factor_at_the_highest_saddle": [1.0, 1.0, 1.0, 1.0]}, "doubts": ["Some of these results are doubtful; see the notes after them."], "notes_on_the_results": {"doubts": ["Its highest saddle lies below the free reactants in electronic energy, where transition-state theory overstates the rate. No barrier was sought on the way into the complex before it.", "At 100 °C and 1 bar a complex's free energy in ωB97M-V is 88 kJ/mol under both the free reactants' and the products'. So once collisions have cooled it the pair can be held there, and the products may come far more slowly than this rate, which counts only free reactants."]}, "run_times": ["search over shapes, conformers and spins, with the learned potential OrbMol-v2, 4 runs (2 to 16 atoms): 10 to 145 s each on 4 vCPUs (AMD EPYC, Intel Xeon).", "ωB97X-D3(BJ) relaxations and vibrations, and single points in four functionals, in PySCF (6 atoms): 1,873 s on 16 vCPUs (AMD EPYC).", "ωB97X-D3(BJ) relaxations and vibrations, and single points in four functionals, in PySCF, 2 runs (2 to 12 atoms): 8 to 291 s each on 4 vCPUs (AMD EPYC).", "ωB97X-D3(BJ) relaxations and vibrations, and single points in four functionals, in PySCF (16 atoms): 1,192 s on 8 vCPUs (AMD EPYC).", "search for a reaction's path, with the learned potential OrbMol-v2, 3 runs (18 atoms): 397 to 1,249 s each on 16 vCPUs (AMD EPYC).", "ωB97X-D3(BJ) saddle search and vibrations, and single points in four functionals, in PySCF (18 atoms): 785 s on 16 vCPUs (AMD EPYC).", "ωB97X-D3(BJ) relaxation of a complex, its vibrations, and single points in four functionals, in PySCF (18 atoms): 1,339 s on 16 vCPUs (Intel Xeon).", "CCSD(T) in a triple-zeta basis, and MP2 in that and a quadruple-zeta one, in PySCF, 2 runs (16 to 18 atoms): 3,172 to 7,826 s each on 32 vCPUs (AMD EPYC).", "CCSD(T) in a triple-zeta basis, and MP2 in that and a quadruple-zeta one, in PySCF, 2 runs (6 to 12 atoms): 357 to 564 s each on 8 vCPUs (AMD EPYC).", "CCSD(T) in a triple-zeta basis, and MP2 in that and a quadruple-zeta one, in PySCF (2 atoms): 4 s on 4 vCPUs (AMD EPYC)."]}